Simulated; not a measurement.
{"formula": "Ba3SrBiO6", "space_group": "R-3", "property": "phonon spectrum", "method": {"name": "harmonic phonons by finite displacements in r²SCAN", "program": "The DFT code for the forces and phonopy 4.13 for the interpolation, with our own scripts for the force constants and sums", "known_error": "In our tests of r²SCAN on insulators without moments, the highest optical frequency at Γ, without any longitudinal shift, was typically 1.3% from the measured one (91 crystals) and the entropy at 298 K 1.2% (62), with nine in ten within about 6 and 4%, but one soft polar mode was 30% too low."}, "notes": ["The force constants are from frozen waves at 4 distinct wavevectors, on a superlattice that is at least 14 Å across.", "The LO–TO splitting is from Born charges and ε∞ found by perturbation theory with r²SCAN.", "The sums over the modes are given whether or not the crystal survives to each temperature, and leave out anharmonicity and thermal expansion.", "An instability between the calculated wavevectors could be missed, as could a weak one to a uniform strain.", "The Debye temperature is that of a Debye spectrum with the same mean frequency, and can lie far from the usual one, which rests on the sound waves.", "The dispersion's lines are in the reciprocal axes of the conventional cell, and run from Γ up to the wave that doubles the primitive cell. A point with * is interpolated, which is least sure for the lowest branches, and can make a real mode imaginary. At ζ = 0 the longitudinal modes have their shift for that direction.", "Wavevectors q are in the reciprocal axes of the conventional cell.", "The vibrations are calculated without spin–orbit coupling, which can shift them with such heavy atoms."], "structure": {"cell": {"a": 10.605, "c": 12.554}, "sites": [["Ba", "18f", 0.0043, 0.3608, 0.2489], ["Sr", "6c", 0, 0, 0.2524], ["Bi", "3a", 0, 0, 0], ["Bi", "3b", 0, 0, 0.5], ["O", "18f", 0.0183, 0.1858, 0.3837], ["O", "18f", 0.0273, 0.8525, 0.899]], "relaxed_in": "r²SCAN", "starting_structure": "a guess, made by putting other elements into another crystal's structure, and relaxing or resizing it with learned potentials"}, "values": {"has_imaginary_modes": false, "highest_frequency_cm-1": 520, "optical_frequencies_at_gamma_cm-1": [52, 52, 56, 68, 68, 73, 74, 74, 85, 86, 90, 90, 91, 100, 100, 104, 104, 112, 112, 114, 115, 135, 135, 139, 139, 139, 143, 163, 163, 170, 195, 202, 202, 203, 220, 221, 221, 221, 221, 239, 263, 263, 265, 265, 280, 280, 280, 294, 325, 325, 349, 349, 376, 382, 393, 393, 436, 436, 450, 450, 450, 477, 519], "frequencies_at_zone_boundary_cm-1": {"q = (1/2, 0, 1/2)": [36, 45, 50, 54, 61, 68, 71, 73, 74, 74, 79, 80, 82, 87, 92, 95, 98, 99, 99, 105, 109, 117, 118, 125, 128, 131, 134, 139, 141, 145, 146, 161, 195, 201, 205, 207, 211, 215, 216, 220, 221, 238, 250, 252, 255, 271, 276, 279, 280, 287, 311, 330, 339, 342, 377, 385, 387, 395, 397, 435, 442, 445, 470, 483, 493, 518], "q = (0, 1/2, 1)": [43, 46, 56, 58, 59, 65, 65, 69, 75, 78, 79, 83, 86, 90, 91, 98, 103, 105, 106, 112, 114, 116, 118, 124, 130, 131, 135, 138, 138, 146, 149, 176, 177, 189, 197, 198, 209, 211, 218, 221, 232, 235, 244, 258, 264, 267, 268, 273, 284, 304, 310, 324, 329, 336, 377, 377, 387, 396, 400, 437, 444, 457, 470, 483, 491, 520], "q = (0, 0, 3/2)": [61, 61, 61, 67, 71, 71, 73, 73, 75, 75, 83, 84, 84, 85, 92, 92, 96, 102, 115, 116, 116, 118, 118, 119, 126, 126, 131, 133, 133, 134, 165, 165, 181, 181, 199, 204, 204, 210, 211, 224, 245, 245, 254, 254, 267, 267, 274, 280, 290, 294, 294, 314, 314, 350, 350, 390, 390, 400, 405, 444, 444, 460, 470, 470, 496, 520]}, "dispersion_cm-1": {"(ζ, 0, 0)": {"ζ = 0": [0, 0, 0, 52, 53, 56, 68, 68, 73, 74, 75, 85, 86, 90, 90, 91, 99, 99, 104, 107, 112, 114, 115, 130, 135, 139, 139, 139, 143, 145, 163, 170, 177, 195, 202, 202, 203, 220, 221, 221, 221, 234, 239, 263, 265, 265, 270, 280, 280, 294, 325, 325, 349, 349, 376, 382, 382, 393, 393, 436, 450, 450, 450, 477, 497, 519], "ζ = 3/4*": [45, 53, 55, 58, 59, 68, 69, 72, 75, 78, 79, 81, 84, 90, 91, 96, 98, 103, 105, 110, 116, 117, 120, 123, 127, 132, 134, 139, 139, 142, 163, 171, 185, 191, 192, 201, 206, 209, 217, 222, 232, 233, 253, 257, 261, 267, 271, 275, 286, 294, 311, 316, 332, 347, 367, 379, 387, 391, 402, 436, 443, 461, 470, 482, 493, 520], "ζ = 3/2": [43, 46, 56, 58, 59, 65, 65, 69, 75, 78, 79, 83, 86, 90, 91, 98, 103, 105, 106, 112, 114, 116, 118, 124, 130, 131, 135, 138, 138, 146, 149, 176, 177, 189, 197, 198, 209, 211, 218, 221, 232, 235, 244, 258, 264, 267, 268, 273, 284, 304, 310, 324, 329, 336, 377, 377, 387, 396, 400, 437, 444, 457, 470, 483, 491, 520]}, "(ζ, ζ, 0)": {"ζ = 0": [0, 0, 0, 52, 53, 56, 68, 68, 73, 74, 75, 85, 86, 90, 90, 91, 99, 99, 104, 107, 112, 114, 115, 130, 135, 139, 139, 139, 143, 145, 163, 170, 177, 195, 202, 202, 203, 220, 221, 221, 221, 234, 239, 263, 265, 265, 270, 280, 280, 294, 325, 325, 349, 349, 376, 382, 382, 393, 393, 436, 450, 450, 450, 477, 497, 519], "ζ = 1/3*": [38, 42, 52, 59, 63, 65, 69, 69, 72, 77, 80, 82, 83, 87, 91, 93, 99, 106, 110, 111, 112, 116, 120, 126, 131, 134, 135, 139, 142, 144, 154, 166, 185, 189, 200, 205, 208, 213, 217, 224, 229, 231, 245, 253, 258, 267, 273, 274, 287, 293, 313, 327, 333, 345, 370, 380, 388, 390, 398, 436, 445, 455, 466, 485, 491, 520], "ζ = 1/2": [43, 46, 56, 58, 59, 65, 65, 69, 75, 78, 79, 83, 86, 90, 91, 98, 103, 105, 106, 112, 114, 116, 118, 124, 130, 131, 135, 138, 138, 146, 149, 176, 177, 189, 197, 198, 209, 211, 218, 221, 232, 235, 244, 258, 264, 267, 268, 273, 284, 304, 310, 324, 329, 336, 377, 377, 387, 396, 400, 437, 444, 457, 470, 483, 491, 520]}, "(0, 0, ζ)": {"ζ = 0": [0, 0, 0, 52, 52, 57, 68, 68, 73, 74, 74, 85, 89, 90, 90, 92, 99, 99, 104, 104, 112, 112, 114, 121, 135, 135, 139, 139, 142, 143, 163, 163, 170, 195, 202, 202, 210, 221, 221, 221, 221, 227, 263, 263, 265, 265, 279, 280, 280, 294, 325, 325, 349, 349, 364, 382, 393, 393, 429, 436, 436, 450, 450, 477, 498, 519], "ζ = 3/4*": [42, 42, 59, 63, 63, 68, 68, 68, 75, 75, 75, 81, 85, 85, 92, 98, 99, 99, 103, 112, 112, 117, 118, 118, 127, 127, 130, 135, 142, 142, 168, 168, 191, 199, 201, 201, 203, 203, 213, 227, 231, 231, 255, 261, 261, 266, 266, 281, 281, 286, 316, 316, 348, 352, 352, 384, 388, 388, 409, 436, 436, 468, 468, 478, 494, 519], "ζ = 3/2": [61, 61, 61, 67, 71, 71, 73, 73, 75, 75, 83, 84, 84, 85, 92, 92, 96, 102, 115, 116, 116, 118, 118, 119, 126, 126, 131, 133, 133, 134, 165, 165, 181, 181, 199, 204, 204, 210, 211, 224, 245, 245, 254, 254, 267, 267, 274, 280, 290, 294, 294, 314, 314, 350, 350, 390, 390, 400, 405, 444, 444, 460, 470, 470, 496, 520]}}, "density_of_states": {"bin_width_cm-1": 40, "percent_of_modes": [1, 16, 18, 12, 6, 11, 9, 5, 4, 6, 3, 5, 4, 0]}, "mean_frequency_cm-1": 212, "mean_frequency_by_element_cm-1": {"Ba": 97, "Sr": 150, "Bi": 132, "O": 293}, "debye_temperature_of_the_mean_frequency_K": 406, "widest_gap_cm-1": 20, "branch_groups": [{"branches": 65, "range_cm-1": [0, 498], "kinetic_energy_percent": {"O": 54, "Ba": 28}}, {"branches": 1, "range_cm-1": [518, 520], "kinetic_energy_percent": {"O": 100}}], "zero_point_energy_meV_per_atom": 39.4, "vibrational_free_energy_meV_per_atom": {"50 K": 39, "100 K": 35, "200 K": 17, "298 K": -10, "600 K": -136, "1000 K": -362}, "vibrational_entropy_J_per_K_mol_atoms": {"50 K": 3.8, "100 K": 10.9, "200 K": 22.7, "298 K": 31.2, "600 K": 47.6, "1000 K": 60.1}, "isochoric_heat_capacity_J_per_K_mol_atoms": {"50 K": 7.0, "100 K": 13.7, "200 K": 20.0, "298 K": 22.3, "600 K": 24.2, "1000 K": 24.7}, "isochoric_specific_heat_at_298_K_J_per_g_K": 0.306, "mean_on_site_force_constant_N_per_m": {"Ba": 91, "Sr": 142, "Bi": 321, "O": 94}, "rms_displacement_along_one_axis_at_298_K_Å": {"Ba": 0.095, "Sr": 0.091, "Bi": 0.077, "O": 0.117}, "rms_displacement_along_one_axis_at_0_K_Å": {"Ba": 0.038, "Sr": 0.041, "Bi": 0.03, "O": 0.068}, "rms_displacement_by_axis_at_298_K_Å": {"Ba": {"c": 0.096, "perpendicular to c": 0.094}, "Sr": {"c": 0.077, "perpendicular to c": 0.097}, "Bi": {"c": 0.073, "perpendicular to c": 0.079}, "O": {"c": 0.105, "perpendicular to c": 0.123}}}, "ground_state": {"method": "r²SCAN", "program": "dft", "energy_above_hull_meV_per_atom": 7, "magnetic_order": "none"}, "notes_on_the_results": {"notes": ["The optical frequencies at Γ are without the shift of the longitudinal modes, which takes none above the highest.", "The zone's boundary is listed only where a wave doubles the cell. The softest mode there has 45% of its kinetic energy on Ba, 25% on Bi, 19% on O and 11% on Sr, and moves the atoms mostly perpendicular to c. O moves furthest.", "The remaining notes are on the crystal's structure and ground state.", "At its size, the gap in r²SCAN is typically 20 to 40% too narrow, by our tests, and can be under half the real one."]}, "run_times": {"this_property": ["r²SCAN single point, 105 runs: from 13 s (22 atoms, 128 k-points) to 1.9 min (44 atoms, 4×4×4 k-mesh) on 16 vCPUs (AMD EPYC), summing to 1.8 h.", "r²SCAN DFPT permittivity and Born charges with their ground state (22 atoms, 54 k-points, further k-points of its own for the field's response): 22 s on 16 vCPUs (AMD EPYC).", "phonopy, phonon spectrum and thermal properties from given force constants (22 atoms): 4 s on 4 vCPUs (AMD EPYC).", "phonopy, phonon density of states from given force constants (22 atoms): 2 s on 4 vCPUs (AMD EPYC).", "phonopy, phonon dispersion from given force constants (22 atoms): 2 s on 4 vCPUs (AMD EPYC).", "Together these used 29 vCPU-hours."]}}